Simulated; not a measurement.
{"series": "I in conducting nitrides, at vacancies", "what_changes": "the host", "about": "These values are gathered from the members' own records, and the series may have further members that aren't given here. A pair of members is compared in the methods that have both. The methods disagree on it if two put it in opposite orders, each by more than any stated margin, and it's otherwise too close to tell if one is within that margin. Signs are counted likewise. A percentage is null where the mean size is within the margin. Agreement between methods doesn't show that they're right.", "quantities": [{"quantity": "the static solution energy from the guest's element, with the removed atom going to its own pure element, in eV", "methods_and_checks": ["The guest's element is taken as I₂ gas, which is not its standard state. Calculated in VASP, in an ideal crystal, at r²SCAN's structures, which began from learned potentials' searches. The other methods are single points. We found no sound measurement for this sort of guest and host, so these values are unchecked."], "members": [{"member": "TiN (N site)", "note": "Its own record lists a doubt.", "r²SCAN": 11.53, "r²SCAN+rVV10": 11.53, "PBEsol": 10.8, "RPBE": 10.42}, {"member": "TiN (Ti site)", "note": "Its own record lists a doubt.", "r²SCAN": 13.25, "r²SCAN+rVV10": 13.13, "PBEsol": 12.78, "RPBE": 12.59}, {"member": "Ti₂N (N site)", "note": "This crystal has empty places, and in the lowest interstitial at least one of its atoms has left its own site, which may take a high barrier. The values assume that such an atom stays near, though it may go off altogether and leave the guest with a vacancy. By the quicker settings, the guest in the undisturbed crystal lies about 0.2 eV higher, and would have a higher solution energy, a stronger binding to vacancies and perhaps a lower barrier, by up to that much. That vacancy isn't a plain one: with the guest a host atom leaves its site. Its own record lists a doubt.", "r²SCAN": 10.15, "r²SCAN+rVV10": 10.05, "PBEsol": 9.65, "RPBE": 9.51}, {"member": "Ti₂N (Ti site)", "note": "This crystal has empty places, and in the lowest interstitial at least one of its atoms has left its own site, which may take a high barrier. The values assume that such an atom stays near, though it may go off altogether and leave the guest with a vacancy. By the quicker settings, the guest in the undisturbed crystal lies about 0.2 eV higher, and would have a higher solution energy, a stronger binding to vacancies and perhaps a lower barrier, by up to that much. That vacancy isn't a plain one: with the guest a host atom leaves its site. Its own record lists a doubt.", "r²SCAN": 5.24, "r²SCAN+rVV10": 5.03, "PBEsol": 4.75, "RPBE": 5.23}, {"member": "ordered TiAlN₂ (Al site)", "note": "That vacancy isn't a plain one: when alone a host atom takes another element's site, and with the guest a host atom takes another element's site. Its own record lists a doubt.", "r²SCAN": 11.52, "r²SCAN+rVV10": 11.3, "PBEsol": 10.42, "RPBE": 10.63}, {"member": "ordered TiAlN₂ (N site)", "note": "Its own record lists a doubt.", "r²SCAN": 12.85, "r²SCAN+rVV10": 12.8, "PBEsol": 11.72, "RPBE": 11.44}, {"member": "ordered TiAlN₂ (Ti site)", "note": "That vacancy isn't a plain one: when alone a host atom takes another element's site, and with the guest a host atom takes another element's site. Its own record lists a doubt.", "r²SCAN": 12.66, "r²SCAN+rVV10": 12.47, "PBEsol": 11.73, "RPBE": 11.83}, {"member": "ZrN (N site)", "note": "In the lowest interstitial at least one of the host's atoms has left its own site, which may take a high barrier. The values assume that such an atom stays near, though it may go off altogether and leave the guest with a vacancy. By the quicker settings, the guest in the undisturbed crystal lies about 3.7 eV higher, and would have a higher solution energy, a stronger binding to vacancies and perhaps a lower barrier, by up to that much. Its own record lists a doubt.", "r²SCAN": 10.34, "r²SCAN+rVV10": 10.27, "PBEsol": 9.78, "RPBE": 9.57}, {"member": "ZrN (Zr site)", "note": "In the lowest interstitial at least one of the host's atoms has left its own site, which may take a high barrier. The values assume that such an atom stays near, though it may go off altogether and leave the guest with a vacancy. By the quicker settings, the guest in the undisturbed crystal lies about 3.7 eV higher, and would have a higher solution energy, a stronger binding to vacancies and perhaps a lower barrier, by up to that much. Its own record lists a doubt.", "r²SCAN": 9.16, "r²SCAN+rVV10": 9.03, "PBEsol": 9.39, "RPBE": 9.14}, {"member": "orthorhombic MoN (Mo site)", "note": "Its own record lists a doubt.", "r²SCAN": 8.31, "r²SCAN+rVV10": 8.16, "PBEsol": 8.02, "RPBE": 8.11}, {"member": "orthorhombic MoN (N site)", "note": "Its own record lists a doubt.", "r²SCAN": 9.82, "r²SCAN+rVV10": 9.82, "PBEsol": 9.76, "RPBE": 9.23}, {"member": "HfN (Hf site)", "note": "In the lowest interstitial at least one of the host's atoms has left its own site, which may take a high barrier. The values assume that such an atom stays near, though it may go off altogether and leave the guest with a vacancy. Its own record lists a doubt.", "r²SCAN": 8.67, "r²SCAN+rVV10": 8.6, "PBEsol": 9.1, "RPBE": 8.51}, {"member": "HfN (N site)", "note": "In the lowest interstitial at least one of the host's atoms has left its own site, which may take a high barrier. The values assume that such an atom stays near, though it may go off altogether and leave the guest with a vacancy. Its own record lists a doubt.", "r²SCAN": 11.88, "r²SCAN+rVV10": 11.85, "PBEsol": 11.17, "RPBE": 10.92}, {"member": "Ta₂N (N site)", "note": "This crystal has empty places, and in the lowest interstitial at least one of its atoms has left its own site, which may take a high barrier. By the quicker settings, the guest in the undisturbed crystal lies about 1.0 eV higher, and would have a higher solution energy, a stronger binding to vacancies and perhaps a lower barrier, by up to that much. N has 2 kinds of site, and its lowest vacancy found is on the Wyckoff site 2d with or without the guest. That vacancy isn't a plain one: with the guest a host atom leaves its site. Its own record lists a doubt.", "r²SCAN": 11.73, "r²SCAN+rVV10": 11.71, "PBEsol": 11.38, "RPBE": 11.08}, {"member": "Ta₂N (Ta site)", "note": "This crystal has empty places, and in the lowest interstitial at least one of its atoms has left its own site, which may take a high barrier. By the quicker settings, the guest in the undisturbed crystal lies about 1.0 eV higher, and would have a higher solution energy, a stronger binding to vacancies and perhaps a lower barrier, by up to that much. That vacancy isn't a plain one: with the guest a host atom leaves its site. Its own record lists a doubt.", "r²SCAN": 5.99, "r²SCAN+rVV10": 5.78, "PBEsol": 5.43, "RPBE": 5.91}, {"member": "Ta₄N₅ (N site)", "note": "This crystal has empty places, and in the lowest interstitial at least one of its atoms has left its own site, which may take a high barrier. The values assume that such an atom stays near, though it may go off altogether and leave the guest with a vacancy. N has 2 kinds of site, and its lowest vacancy found is on the Wyckoff site 8h alone, and on the site 2b with the guest, so the binding energy includes that move. That vacancy isn't a plain one: with the guest a host atom leaves its site. Its own record lists a doubt.", "r²SCAN": 7.68, "r²SCAN+rVV10": 7.59, "PBEsol": 7.61, "RPBE": 7.44}, {"member": "Ta₄N₅ (Ta site)", "note": "This crystal has empty places, and in the lowest interstitial at least one of its atoms has left its own site, which may take a high barrier. The values assume that such an atom stays near, though it may go off altogether and leave the guest with a vacancy. That vacancy isn't a plain one: with the guest a host atom leaves its site. Its own record lists a doubt.", "r²SCAN": 9.64, "r²SCAN+rVV10": 9.57, "PBEsol": 10.02, "RPBE": 9.68}, {"member": "ε-TaN (N site)", "note": "Its own record lists a doubt.", "r²SCAN": 13.0, "r²SCAN+rVV10": 12.95, "PBEsol": 12.28, "RPBE": 12.02}, {"member": "ε-TaN (Ta site)", "note": "Ta has 2 kinds of site, and its lowest vacancy found is on the Wyckoff site 2d alone, and on the site 1a with the guest, so the binding energy includes that move. Its own record lists a doubt.", "r²SCAN": 8.34, "r²SCAN+rVV10": 8.08, "PBEsol": 7.23, "RPBE": 7.9}, {"member": "θ-TaN (N site)", "note": "Its own record lists a doubt.", "r²SCAN": 12.8, "r²SCAN+rVV10": 12.77, "PBEsol": 12.07, "RPBE": 11.91}, {"member": "θ-TaN (Ta site)", "note": "Its own record lists a doubt.", "r²SCAN": 9.29, "r²SCAN+rVV10": 9.07, "PBEsol": 8.15, "RPBE": 8.66}, {"member": "NbO-type WN (N site)", "note": "This crystal has empty places, and in the lowest interstitial at least one of its atoms has left its own site, which may take a high barrier. The values assume that such an atom stays near, though it may go off altogether and leave the guest with a vacancy. By the quicker settings, the guest in the undisturbed crystal lies about 3.4 eV higher, and would have a higher solution energy, a stronger binding to vacancies and perhaps a lower barrier, by up to that much. That vacancy isn't a plain one: with the guest a host atom leaves its site. Its own record lists a doubt.", "r²SCAN": 9.1, "r²SCAN+rVV10": 8.96, "PBEsol": 8.26, "RPBE": 8.42}, {"member": "NbO-type WN (W site)", "note": "This crystal has empty places, and in the lowest interstitial at least one of its atoms has left its own site, which may take a high barrier. The values assume that such an atom stays near, though it may go off altogether and leave the guest with a vacancy. By the quicker settings, the guest in the undisturbed crystal lies about 3.4 eV higher, and would have a higher solution energy, a stronger binding to vacancies and perhaps a lower barrier, by up to that much. That vacancy isn't a plain one: with the guest a host atom leaves its site. Its own record lists a doubt.", "r²SCAN": 7.53, "r²SCAN+rVV10": 7.38, "PBEsol": 7.32, "RPBE": 7.54}], "agreement": {"margin": 0.03, "all methods": {"on_each_member's_sign": {"agree": 23, "disagree": 0}, "on_each_pair's_order": {"agree": 236, "disagree": 15, "too_close_to_tell": 2}}, "r²SCAN+rVV10 against r²SCAN": {"on_each_member's_sign": {"agree": 23, "disagree": 0}, "on_each_pair's_order": {"agree": 250, "disagree": 0, "too_close_to_tell": 3}, "mean_difference": -0.112, "mean_absolute_difference_as_percent_of_the_mean_size": 1.1, "mean_absolute_difference_in_changes_between_members_as_percent_of_their_mean_size": 3.5}, "PBEsol against r²SCAN": {"on_each_member's_sign": {"agree": 23, "disagree": 0}, "on_each_pair's_order": {"agree": 237, "disagree": 12, "too_close_to_tell": 4}, "mean_difference": -0.507, "mean_absolute_difference_as_percent_of_the_mean_size": 6.0, "mean_absolute_difference_in_changes_between_members_as_percent_of_their_mean_size": 20.2}, "RPBE against r²SCAN": {"on_each_member's_sign": {"agree": 23, "disagree": 0}, "on_each_pair's_order": {"agree": 242, "disagree": 9, "too_close_to_tell": 2}, "mean_difference": -0.556, "mean_absolute_difference_as_percent_of_the_mean_size": 5.6, "mean_absolute_difference_in_changes_between_members_as_percent_of_their_mean_size": 17.9}}}, {"quantity": "the static binding energy of an interstitial guest to the vacancy, positive where they attract, in eV", "methods_and_checks": ["Calculated in VASP, in an ideal crystal, at r²SCAN's structures, which began from learned potentials' searches. The other methods are single points. We found no sound measurement for this sort of guest and host, so these values are unchecked."], "members": [{"member": "TiN (N site)", "note": "Its own record lists a doubt.", "r²SCAN": 6.52, "r²SCAN+rVV10": 6.65, "PBEsol": 6.25, "RPBE": 5.81}, {"member": "TiN (Ti site)", "note": "Its own record lists a doubt.", "r²SCAN+rVV10": 5.04, "PBEsol": 5.1, "RPBE": 4.32}, {"member": "Ti₂N (N site)", "note": "This crystal has empty places, and in the lowest interstitial at least one of its atoms has left its own site, which may take a high barrier. The values assume that such an atom stays near, though it may go off altogether and leave the guest with a vacancy. By the quicker settings, the guest in the undisturbed crystal lies about 0.2 eV higher, and would have a higher solution energy, a stronger binding to vacancies and perhaps a lower barrier, by up to that much. That vacancy isn't a plain one: with the guest a host atom leaves its site. Its own record lists a doubt.", "r²SCAN": 1.2, "r²SCAN+rVV10": 1.21, "PBEsol": 1.32, "RPBE": 1.19}, {"member": "Ti₂N (Ti site)", "note": "This crystal has empty places, and in the lowest interstitial at least one of its atoms has left its own site, which may take a high barrier. The values assume that such an atom stays near, though it may go off altogether and leave the guest with a vacancy. By the quicker settings, the guest in the undisturbed crystal lies about 0.2 eV higher, and would have a higher solution energy, a stronger binding to vacancies and perhaps a lower barrier, by up to that much. That vacancy isn't a plain one: with the guest a host atom leaves its site. Its own record lists a doubt.", "r²SCAN": 5.44, "r²SCAN+rVV10": 5.54, "PBEsol": 5.57, "RPBE": 5.17}, {"member": "ordered TiAlN₂ (Al site)", "note": "That vacancy isn't a plain one: when alone a host atom takes another element's site, and with the guest a host atom takes another element's site. Its own record lists a doubt.", "r²SCAN+rVV10": 4.23, "PBEsol": 4.59, "RPBE": 3.68}, {"member": "ordered TiAlN₂ (N site)", "note": "Its own record lists a doubt.", "r²SCAN": 5.89, "r²SCAN+rVV10": 5.97, "PBEsol": 5.58, "RPBE": 5.22}, {"member": "ordered TiAlN₂ (Ti site)", "note": "That vacancy isn't a plain one: when alone a host atom takes another element's site, and with the guest a host atom takes another element's site. Its own record lists a doubt.", "r²SCAN+rVV10": 4.32, "PBEsol": 4.71, "RPBE": 3.78}, {"member": "ZrN (N site)", "note": "In the lowest interstitial at least one of the host's atoms has left its own site, which may take a high barrier. The values assume that such an atom stays near, though it may go off altogether and leave the guest with a vacancy. By the quicker settings, the guest in the undisturbed crystal lies about 3.7 eV higher, and would have a higher solution energy, a stronger binding to vacancies and perhaps a lower barrier, by up to that much. Its own record lists a doubt.", "r²SCAN": 5.9, "r²SCAN+rVV10": 6.03, "PBEsol": 6.24, "RPBE": 5.55}, {"member": "ZrN (Zr site)", "note": "In the lowest interstitial at least one of the host's atoms has left its own site, which may take a high barrier. The values assume that such an atom stays near, though it may go off altogether and leave the guest with a vacancy. By the quicker settings, the guest in the undisturbed crystal lies about 3.7 eV higher, and would have a higher solution energy, a stronger binding to vacancies and perhaps a lower barrier, by up to that much. Its own record lists a doubt.", "r²SCAN": 6.2, "r²SCAN+rVV10": 6.45, "PBEsol": 6.65, "RPBE": 5.74}, {"member": "orthorhombic MoN (Mo site)", "note": "Its own record lists a doubt.", "r²SCAN+rVV10": 4.67, "PBEsol": 4.83, "RPBE": 3.96}, {"member": "orthorhombic MoN (N site)", "note": "Its own record lists a doubt.", "r²SCAN+rVV10": 4.17, "RPBE": 3.6}, {"member": "HfN (Hf site)", "note": "In the lowest interstitial at least one of the host's atoms has left its own site, which may take a high barrier. The values assume that such an atom stays near, though it may go off altogether and leave the guest with a vacancy. Its own record lists a doubt.", "r²SCAN": 7.0, "r²SCAN+rVV10": 7.3, "PBEsol": 7.18, "RPBE": 6.38}, {"member": "HfN (N site)", "note": "In the lowest interstitial at least one of the host's atoms has left its own site, which may take a high barrier. The values assume that such an atom stays near, though it may go off altogether and leave the guest with a vacancy. Its own record lists a doubt.", "r²SCAN": 5.78, "r²SCAN+rVV10": 5.95, "PBEsol": 6.28, "RPBE": 5.37}, {"member": "Ta₂N (N site)", "note": "This crystal has empty places, and in the lowest interstitial at least one of its atoms has left its own site, which may take a high barrier. By the quicker settings, the guest in the undisturbed crystal lies about 1.0 eV higher, and would have a higher solution energy, a stronger binding to vacancies and perhaps a lower barrier, by up to that much. N has 2 kinds of site, and its lowest vacancy found is on the Wyckoff site 2d with or without the guest. That vacancy isn't a plain one: with the guest a host atom leaves its site. Its own record lists a doubt.", "r²SCAN": 2.24, "r²SCAN+rVV10": 2.22, "PBEsol": 2.15, "RPBE": 2.09}, {"member": "Ta₂N (Ta site)", "note": "This crystal has empty places, and in the lowest interstitial at least one of its atoms has left its own site, which may take a high barrier. By the quicker settings, the guest in the undisturbed crystal lies about 1.0 eV higher, and would have a higher solution energy, a stronger binding to vacancies and perhaps a lower barrier, by up to that much. That vacancy isn't a plain one: with the guest a host atom leaves its site. Its own record lists a doubt.", "r²SCAN": 7.1, "r²SCAN+rVV10": 7.29, "PBEsol": 7.37, "RPBE": 6.87}, {"member": "Ta₄N₅ (N site)", "note": "This crystal has empty places, and in the lowest interstitial at least one of its atoms has left its own site, which may take a high barrier. The values assume that such an atom stays near, though it may go off altogether and leave the guest with a vacancy. N has 2 kinds of site, and its lowest vacancy found is on the Wyckoff site 8h alone, and on the site 2b with the guest, so the binding energy includes that move. That vacancy isn't a plain one: with the guest a host atom leaves its site. Its own record lists a doubt.", "r²SCAN": 4.37, "r²SCAN+rVV10": 4.31, "PBEsol": 4.07, "RPBE": 4.12}, {"member": "Ta₄N₅ (Ta site)", "note": "This crystal has empty places, and in the lowest interstitial at least one of its atoms has left its own site, which may take a high barrier. The values assume that such an atom stays near, though it may go off altogether and leave the guest with a vacancy. That vacancy isn't a plain one: with the guest a host atom leaves its site. Its own record lists a doubt.", "r²SCAN": 1.54, "r²SCAN+rVV10": 1.51, "PBEsol": 1.74, "RPBE": 1.6}, {"member": "ε-TaN (N site)", "note": "Its own record lists a doubt.", "r²SCAN": 3.56, "r²SCAN+rVV10": 3.59, "PBEsol": 3.3, "RPBE": 3.16}, {"member": "ε-TaN (Ta site)", "note": "Ta has 2 kinds of site, and its lowest vacancy found is on the Wyckoff site 2d alone, and on the site 1a with the guest, so the binding energy includes that move. Its own record lists a doubt.", "r²SCAN": 7.66, "r²SCAN+rVV10": 7.95, "PBEsol": 8.01, "RPBE": 6.88}, {"member": "θ-TaN (N site)", "note": "Its own record lists a doubt.", "r²SCAN": 8.4, "r²SCAN+rVV10": 8.54, "PBEsol": 8.33, "RPBE": 7.68}, {"member": "θ-TaN (Ta site)", "note": "Its own record lists a doubt.", "r²SCAN": 10.45, "r²SCAN+rVV10": 10.78, "PBEsol": 10.91, "RPBE": 9.78}, {"member": "NbO-type WN (N site)", "note": "This crystal has empty places, and in the lowest interstitial at least one of its atoms has left its own site, which may take a high barrier. The values assume that such an atom stays near, though it may go off altogether and leave the guest with a vacancy. By the quicker settings, the guest in the undisturbed crystal lies about 3.4 eV higher, and would have a higher solution energy, a stronger binding to vacancies and perhaps a lower barrier, by up to that much. That vacancy isn't a plain one: with the guest a host atom leaves its site. Its own record lists a doubt.", "r²SCAN+rVV10": 2.01, "PBEsol": 2.17, "RPBE": 2.05}, {"member": "NbO-type WN (W site)", "note": "This crystal has empty places, and in the lowest interstitial at least one of its atoms has left its own site, which may take a high barrier. The values assume that such an atom stays near, though it may go off altogether and leave the guest with a vacancy. By the quicker settings, the guest in the undisturbed crystal lies about 3.4 eV higher, and would have a higher solution energy, a stronger binding to vacancies and perhaps a lower barrier, by up to that much. That vacancy isn't a plain one: with the guest a host atom leaves its site. Its own record lists a doubt.", "r²SCAN": 4.52, "r²SCAN+rVV10": 4.6, "PBEsol": 4.43, "RPBE": 4.21}]}]}